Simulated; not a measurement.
{"formula": "Ba2B12H12", "space_group": "Fm-3", "property": "Bader charges", "method": {"name": "r²SCAN, with Bader's analysis of the density", "program": "our DFT code", "known_error": "In our tests on over 100 crystals, our DFT code's and VASP's mean charges of an element differed by 0.01 e in the median, and by about 0.3 e at most, in perchlorates, where our DFT code's match a calculation with all the electrons."}, "notes": ["Its formula, as written here, counts as 2 formula units.", "A Bader charge is not an oxidation state: in a salt it's usually smaller, and in an alloy it also counts how the atoms share the space.", "Our own script averages the atoms' charges, and gives any maximum of the density on a bond between two like atoms of a non-metal or metalloid to those atoms.", "Electrons between the atoms, as in an electride, count as an atom's unless the density has a maximum there."], "caution": "The crystal's structure or ground state is in some doubt; see the notes after the results.", "structure": {"cell": {"a": 10.458}, "sites": [["Ba", "8c", 0.25, 0.25, 0.25], ["B", "48h", 0, 0.0851, 0.1377], ["H", "48h", 0, 0.1398, 0.2393]], "relaxed_in": "r²SCAN", "starting_structure": "a guess, made by putting other elements into another crystal's structure, and relaxing or resizing it with learned potentials"}, "values": {"mean_charges_e": {"Ba": 1.43, "B": 0.46, "H": -0.69}, "mean_basin_volumes_Å3": {"Ba": 28.7, "B": 6.6, "H": 12.2}, "electrons_outside_the_atoms_per_formula_unit": 0.02}, "ground_state": {"method": "r²SCAN", "program": "our DFT code", "energy_above_hull_meV_per_atom": 120, "magnetic_order": "ferromagnetic"}, "notes_on_the_results": {"notes": ["The density has maxima away from the nuclei, whose 0.02 electrons per formula unit belong to no atom.", "The remaining notes are on the crystal's structure and ground state.", "DFT often gives a metal weak moments that the real one lacks, so this one's may not be real.", "The ground state's Fermi level lies about 0.8 eV above a gap of about 5.4 eV, with 2 electrons between them for every 26 atoms."]}, "run_times": {"this_property": ["Our DFT code, r²SCAN single point with Bader charges (26 atoms, 7×7×7 k-mesh, spin-polarised): 26 s on 16 vCPUs (Intel Xeon)."]}}